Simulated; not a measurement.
{"property": "binding of a point defect to a dislocation", "host": "Mo", "host_structure": "bcc", "dislocation": "1/2⟨111⟩ screw dislocation", "burgers_vector": "1/2⟨111⟩, 2.71 Å long", "line": "⟨111⟩", "defect": "Hf in place of Mo", "series": ["Substitutes for Mo, and its vacancy, at the 1/2⟨111⟩ screw dislocation in Mo, by defect", "Hf in place of Mo at the dislocations of Mo, by dislocation", "Substitutional Hf at the 1/2⟨111⟩ screw dislocation in bcc elements, by host"], "definition": "The defect's energy in the perfect crystal less that at its best place found at the core, each over the same cell without it, so that a positive value means attraction. The defect is defined by the atoms added and removed, and may take any shape.", "cell": "A periodic cell of 693 atoms, 8.1 Å long along the line, has two straight dislocations of opposite sign. Each lies 24 Å from the nearest other, and the cell was strained to cancel its mean normal stresses across the line, which leaves shear stresses of up to 0.2 GPa. One dislocation takes the defect.", "method": "Plane-wave PAW DFT in our DFT code, at 0 K, with no vibrations or spin–orbit coupling. Every run has a cutoff of 330 eV (the middle of its fade, and below the program's default for many elements) and Gaussian smearing of 0.25 eV. PBEsol relaxed the structures, at its own lattice. The values in r²SCAN and RPBE are single points on those, scaled to each one's own volume. Each supercell's energy follows our DFT code's search for lower electronic states, magnetic ones included. The reference is a perfect supercell of 216 atoms with the same length along the line. Forces are under 0.02 eV/Å, with the atoms over 11 Å across the line from the defect held, on a 1×1×2 k-mesh that is shifted by a quarter step. Half-shifted meshes of 2×2×6 and 3×3×8 in the two cells, run from the same moments with no new search, change PBEsol's binding by +0.10 eV, which is added to each method's value. They also decide between places within 0.08 eV.", "search": "At the core the learned potential PET-MAD made 23 relaxations, from unlike sites and from random leaps. DFT relaxed 4 structures: the lowest of those and some sites picked for their strain or bonding. The perfect crystal was searched likewise, with 1 in DFT.", "known_errors": "This kind of calculation narrowly missed its check against measurements. r²SCAN gave 9 of 13 bindings within a factor of 1.5 (median error 18%), while H in Al, N in Fe, O in Ta and Ag in Al were 36 to 70% too weak. Differences between like cases had 13 of 16 signs right, but a median error of 53%, where 50% was allowed. That covers only the hosts Al, Fe, Ni, Cu, Ag, Ta and W. In a test with embedded-atom potentials, this cell bound a vacancy 0% more strongly in W and 6% more strongly in Fe than a cell over twice as wide. In 5 DFT repeats, a line at least half as long again changed the binding by 0.015 eV (3%) on average. In 11 random cases, a search twice as wide and from another seed changed none by over 0.03 eV (3%). On nine bindings in Al, Cu, Mo and W, eight of them in smaller cells, r²SCAN in VASP differed by 0.012 eV (2%) on average, and by at most 0.035 eV (9%). On 27 in Al, Nb and Ta it differed by 0.029 eV (4%) on average, and most for Fe, whose moments differed too: by 0.12 eV (14%) in Ta, and by 0.23 eV in Nb, where our DFT code found no binding. In 58 tests of r²SCAN, PBEsol and RPBE on small cells, these settings gave forces within 0.5% of those at 600 eV with the default cores.", "binding_energy_eV": {"PBEsol": 0.06, "r²SCAN": 0.1, "RPBE": 0.09}, "agreement": "All find attraction. They span 0.04 eV, or 48% of their mean size.", "by_place": {"about": "PBEsol's binding at each unlike place that it relaxed, on the relaxations' mesh, plus the finer meshes' change of the best place's binding. So the other rows can be 0.1 eV off.", "columns": ["x from the core's middle (Å)", "y", "the clean site's volume (% over the crystal's)", "nearest atoms", "binding (eV)"], "rows": [[0.0, -2.9, 1.6, "12 Mo at 2.70–3.22 Å", 0.06], [-12.9, -11.8, 0.1, "14 Mo at 2.75–3.15 Å", 0.08, "between the dislocations"], [0.0, 10.4, -0.2, "14 Mo at 2.71–3.21 Å", 0.04], [0.0, 1.5, 3.3, "12 Mo at 2.70–3.17 Å", 0.04]]}, "structures_in_PBEsol": {"about": "Of the main states. Atoms are given in Å from the guest, with z along the line, and at the core y normal to {110}. The crystal's nearest neighbours are 2.71 Å apart. A Löwdin charge depends on its basis, and suits only a comparison of the two places.", "clean_core": {"atoms_unlike_the_crystal's_by_common_neighbour_analysis_in_2.71_ang_of_line": {"other": 3}}, "at_the_core": {"ang_from_the_core's_middle": 2.9, "clean_site's_Voronoi_volume_percent_over_the_crystal's": 1.6, "nearest_atoms": "12 Mo at 2.70–3.22 Å", "ang_off_its_site": 0.04, "host_atoms_that_moved_over_0.3_bonds": 0, "Lowdin_charge_e": -0.15, "moment_added_to_the_cell_muB": 0.0, "atoms": ["Hf 0.00 0.00 0.00", "Mo 1.37 2.29 -0.43", "Mo -1.37 2.29 0.43", "Mo -1.31 -2.26 0.81", "Mo 1.31 -2.26 -0.81", "Mo 0.02 -0.06 2.77", "Mo -0.01 -0.06 -2.77", "Mo 2.64 -0.02 1.24", "Mo -2.64 -0.02 -1.24", "Mo -2.62 -0.02 1.48", "Mo 2.62 -0.02 -1.49", "Mo -1.31 -2.23 -1.93", "Mo 1.31 -2.23 1.93", "Mo 1.31 2.19 2.27", "Mo -1.31 2.19 -2.27", "Mo -1.32 2.20 3.14", "Mo 1.32 2.20 -3.15"]}, "in_the_perfect_crystal": {"nearest_atoms": "14 Mo at 2.76–3.14 Å", "ang_off_its_site": 0.0, "host_atoms_that_moved_over_0.3_bonds": 0, "Lowdin_charge_e": -0.17, "moment_added_to_the_cell_muB": 0.0, "atoms": ["Hf 0.00 0.00 0.00", "Mo 0.00 0.00 2.76", "Mo 0.00 0.00 -2.76", "Mo -2.60 0.00 -0.92", "Mo 2.60 0.00 0.92", "Mo -1.30 2.25 0.92", "Mo 1.30 2.25 -0.92", "Mo -1.30 -2.25 0.92", "Mo 1.30 -2.25 -0.92", "Mo -2.57 0.00 1.81", "Mo 2.57 0.00 -1.81", "Mo 1.28 -2.22 1.81", "Mo -1.28 2.22 -1.81", "Mo -1.28 -2.22 -1.81", "Mo 1.28 2.22 1.81"]}}, "run_times": ["PBEsol relaxation of the host alone in the dipole's cell, with a search for lower electronic states, in our DFT code (693 atoms): 229 s on one H100.", "a search of a defect's sites and shapes, with the learned potential PET-MAD, 2 runs (216 to 693 atoms): 75 to 107 s each on 16 vCPUs (AMD EPYC).", "PBEsol relaxation of the defect in the dipole's cell, with a search for lower electronic states, in our DFT code, 4 runs (693 atoms): 216 to 239 s each on one H200.", "PBEsol single point of the host alone in the dipole's cell, on a finer mesh, in our DFT code (693 atoms): 78 s on one H200.", "PBEsol single point of the defect in the dipole's cell, on a finer mesh, in our DFT code, 3 runs (693 atoms): 83 to 89 s each on one H200.", "r²SCAN single point of the defect in the dipole's cell, with a search for lower electronic states, in our DFT code (693 atoms): 352 s on one H200.", "r²SCAN single point of the host alone in the dipole's cell, with a search for lower electronic states, in our DFT code (693 atoms): 332 s on one H200.", "RPBE single point of the defect in the dipole's cell, with a search for lower electronic states, in our DFT code (693 atoms): 194 s on one H200.", "RPBE single point of the host alone in the dipole's cell, with a search for lower electronic states, in our DFT code (693 atoms): 180 s on one H200.", "PBEsol relaxation of the host alone in the perfect supercell, with a search for lower electronic states, in our DFT code (216 atoms): 694 s on 16 vCPUs (AMD EPYC).", "PBEsol relaxation of the defect in the perfect supercell, with a search for lower electronic states, in our DFT code (216 atoms): 1,988 s on 16 vCPUs (Intel Xeon).", "PBEsol single point of the host alone in the perfect supercell, on a finer mesh, in our DFT code (216 atoms): 24 s on one H100.", "PBEsol single point of the defect in the perfect supercell, on a finer mesh, in our DFT code (216 atoms): 26 s on one H200.", "r²SCAN single point of the defect in the perfect supercell, with a search for lower electronic states, in our DFT code (216 atoms): 2,067 s on 16 vCPUs (AMD EPYC).", "r²SCAN single point of the host alone in the perfect supercell, with a search for lower electronic states, in our DFT code (216 atoms): 1,395 s on 16 vCPUs (AMD EPYC).", "RPBE single point of the defect in the perfect supercell, with a search for lower electronic states, in our DFT code (216 atoms): 974 s on 16 vCPUs (Intel Xeon).", "RPBE single point of the host alone in the perfect supercell, with a search for lower electronic states, in our DFT code (216 atoms): 748 s on 16 vCPUs (AMD EPYC)."]}